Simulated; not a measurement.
{"formula": "Mo6PtGe", "space_group": "Pm-3", "property": "Bader charges", "method": {"name": "r²SCAN, with Bader's analysis of the density", "program": "our DFT code", "known_error": "In our tests on over 100 crystals, our DFT code's and VASP's mean charges of an element differed by 0.01 e in the median, and by about 0.3 e at most, in perchlorates, where our DFT code's match a calculation with all the electrons."}, "notes": ["A Bader charge is not an oxidation state: in a salt it's usually smaller, and in an alloy it also counts how the atoms share the space.", "Our own script averages the atoms' charges, and gives any maximum of the density on a bond between two like atoms of a non-metal or metalloid to those atoms.", "Electrons between the atoms, as in an electride, count as an atom's unless the density has a maximum there.", "The values leave out spin–orbit coupling."], "structure": {"cell": {"a": 4.962}, "sites": [["Mo", "6f", 0.2546, 0, 0.5], ["Pt", "1a", 0, 0, 0], ["Ge", "1b", 0.5, 0.5, 0.5]], "relaxed_in": "r²SCAN", "starting_structure": "a guess, made by putting other elements into another crystal's structure, and relaxing or resizing it with learned potentials"}, "values": {"mean_charges_e": {"Mo": 0.34, "Pt": -1.43, "Ge": -0.63}, "mean_basin_volumes_Å3": {"Mo": 14.7, "Pt": 18.8, "Ge": 15.4}}, "ground_state": {"method": "r²SCAN", "program": "our DFT code", "energy_above_hull_meV_per_atom": 9, "magnetic_order": "none"}, "run_times": {"this_property": ["Our DFT code, r²SCAN single point with Bader charges (8 atoms, 686 k-points): 15 s on 4 vCPUs (AMD EPYC)."]}}